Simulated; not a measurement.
{"material": "P-6m2 WN(0001) on Pnma YScO₃(110)", "family": "metals on semiconductors and insulators", "design": {"substrate": "YScO3", "film": "WN", "fit": 1}, "method": "One abrupt interface between two stoichiometric slabs in vacuum, at 0 K, with the film strained to the substrate. Indices are on the axes of each space group's standard setting. Each crystal was relaxed beforehand in r²SCAN+rVV10 in VASP. The learned potential PET-MAD ranked its faces and endings, and with D3 chose the arrangement, and but for magnetic metals and some other magnets set the film's thinning and inner displacements and each slab's far face, which DFT holds as they are. r²SCAN+rVV10 in our DFT code (PAW, 480 eV, dipole correction) relaxed up to 6 Å on each side of the interface, and the same atoms of each slab alone, for up to three pairs of endings. The values are those of the pair with the highest work of separation less the cost of its two cuts, which is the potential's less what the bare slabs gain in DFT. Band edges are those of the unstrained bulk crystals in HSE06, plus any spin–orbit shift from r²SCAN in VASP, lined up by the atoms' potentials in each slab's middle, and followed to the interface along any field there.", "check_against_measurements": {"summary": "The barriers were compared with published measurements on 249 pairs, whatever face was measured and with a pair's two barriers related by its measured gap, and were 0.45 eV off for electrons and 0.53 for holes (root mean square), with the largest misses on wide gaps. Their differences between two substrates under one metal beat predicting none, though for electrons only narrowly without the gaps of over 5 eV, but those between two metals on one substrate didn't: they were 0.44 eV off against 0.38, though 70% of those measured at 0.2 eV or more had the right sign. The works were compared with those of 62 pairs, mostly from liquid drops on ceramics or glass and then raised by 28% (the median by which the solid metals' calculated surface energies exceed their liquids' measured surface tensions), and were 0.76 J/m² too high on average, most of all on nitrides, SiC and diamond, and their differences were worse than predicting none (1.04 against 0.54 J/m²). The dipole is unchecked. Where two metals' barriers were calculated to differ by 0.65 eV or more, the measured difference was typically a third of that, so a ranking of metals is the calculation's, and may not hold in real contacts. The 25 electron barriers that were calculated at 0.6 eV or less, with 1.5 eV or more for holes, were 0.5 eV too low on average. About a fifth of the library was added after this comparison: most of its magnets, ordered alloys and semimetals, every crystal of over 24 atoms, and those with Pr, Nd or a noble gas. Eleven electron barriers with those metals, seven of them Cr's, were then 0.77 eV off, or 0.43 without Cr on BN, which was 2.2 eV too low. Three more were stopped unfinished.", "properties": {"electron barrier": {"bar": "missed, with an error in a change of substrate of 0.63 eV, against a bar of 0.40 and 1.31 for predicting no change", "least_change_taken_as_resolved": "0.65 eV"}, "hole barrier": {"bar": "missed, with an error in a change of substrate of 0.80 eV, against a bar of 0.40 and 1.71 for predicting no change", "least_change_taken_as_resolved": "0.8 eV"}}, "failed": {"a barrier's change between two metals on one substrate": "an error of 0.44 eV, against a bar of 0.40 and 0.38 for predicting no change", "work of separation": "an error in a change of 1.04 J/m², against a bar of 0.45 and 0.54 for predicting no change"}}, "known_limit": "Against measurements of liquid metals on crystals with a gap, this method's works of separation did worse than predicting no change. They are those of ideal, clean faces, and can be many times the measured ones, above all on diamond, SiC and nitrides.", "warnings": ["Nothing tests how far the two crystals would react in time, or whether this interface could be grown. Other faces, endings or oxygen contents can give very different values."], "caution": "Some of these results are doubtful; see the notes after them.", "substrate": {"formula": "YScO3", "space_group": "Pnma", "lattice_lengths_A": [5.715, 7.888, 5.417], "face": "(110)", "cells_in_the_ending": 1, "outer_planes_before_relaxing": "Y, O₂ at 0.5 Å, O at 0.9 Å, Sc₂ at 1.5 Å (the cut goes through a plane of YO₃, and leaves it partly filled, with O₂)", "on_the_relaxed_bare_face": "each element's outermost atom lies at a depth of 0.0 Å for Y, 0.1 Å for O and 1.2 Å for Sc", "hse06_gap_eV": 6.3, "r2scan_rvv10_gap_without_spin_orbit_coupling_eV": 5.03, "spin_orbit_coupling_included": true, "bare_ionisation_energy_eV": 5.85, "bare_electron_affinity_eV": -0.45}, "film": {"formula": "WN", "space_group": "P-6m2", "lattice_lengths_A": [2.845, 2.845, 2.888], "face": "(0001)", "cells_in_the_ending": 1, "outer_planes_before_relaxing": "W, N at 1.4 Å, W at 2.9 Å", "on_the_relaxed_bare_face": "each element's outermost atom lies at a depth of 0.0 Å for W and 1.5 Å for N", "note": "The lattice lengths are the unstrained crystal's, and the bare levels the strained film's.", "bare_work_function_eV": 5.37}, "fit": "8 cells of WN(0001) on 1 of YScO₃(110), with [1-210] along [001], in 52.8 Å² and 144 atoms; the film is strained by −1.2% and −4.8% in the plane and +2.3% along its normal", "values": {"electron_barrier_eV": 2.48, "hole_barrier_eV": 3.82, "work_of_separation_J_per_m2": 2.57, "shortest_distance_across_A": 1.84, "interface_dipole_eV": 3.34}, "standard_errors": {}, "definitions": {"electron_barrier_eV": "The substrate's conduction edge less the Fermi level.", "hole_barrier_eV": "The Fermi level less the substrate's valence edge.", "work_of_separation_J_per_m2": "The energy to part the interface into two relaxed slabs, with the film still strained.", "shortest_distance_across_A": "The shortest distance between an atom of the substrate and one of the film.", "interface_dipole_eV": "How far joining raises the film's levels against the substrate's, from where a common vacuum level puts them."}, "search": ["the learned potential PET-MAD, with D3's dispersion, relaxed 64 placings of 4 pairs of endings, and has a work of separation of 2.62 J/m² for this one", "YScO₃ ends, before relaxing and in one cell of its face, in Y, O₂ at 0.5 Å, O at 0.9 Å, Sc₂ at 1.5 Å (the cut goes through a plane of YO₃, and leaves it partly filled, with O₂)", "WN ends, before relaxing and in one cell of its face, in W, N at 1.4 Å, W at 2.9 Å"], "other_endings": ["in the same DFT with YScO₃ ending in O₂, YO at 0.7 Å, Sc₂ at 1.4 Å, YO at 2.1 Å (the cut goes through a plane of YO₃, and leaves it partly filled, with O₂), which ranks 0.44 J/m² behind: electron barrier 2.16 eV, hole barrier 4.14 eV, dipole +1.94 eV and work of separation 2.23 J/m², with a bare ionisation energy of 7.58 eV for YScO₃ and W–O nearest across (its joined cell's furthest atom, of W, moved 0.98 Å; less sure, for the start of a reaction or of mixing)", "in the same DFT with WN ending in N, W at 1.4 Å, N at 2.9 Å, which ranks 1.73 J/m² behind: electron barrier 5.58 eV, hole barrier 0.72 eV, dipole +2.19 eV and work of separation 0.82 J/m², with a bare work function of 7.32 eV for WN and N–Y nearest across (its joined cell's furthest atom, of O, moved 0.48 Å; less sure, for charge in r²SCAN's own bands)"], "bonding": "shortest distance across 1.84 Å (W–O, the film's atom first); contacts within 1.17 times their covalent radii and 0.7 Å of both atoms' shortest: W–O 5.7 per nm² at 1.84–2.08 Å, W–Y 3.8 per nm² at 2.90–3.34 Å, W–Sc 5.7 per nm² at 3.25–3.85 Å", "structure": {"cell_A": [[5.417, 0.0, 0.0], [0.0, 9.741, 0.0], [0.0, 0.0, 44.8]], "symbols": "Y O O O Sc Sc O Y O O O O Y O Sc Sc O Y O O O O Y O Sc Sc O Y O O O O Y O Sc Sc O Y O O O O Y O Sc Sc O Y O O O O Y O Sc Sc O Y O O O O Y O Sc Sc O Y O O O O Y O Sc Sc O O O Y N W N W N W N W N W N W N W N W N W N W N W N W N W N W N W N W N W N W N W N W N W N W N W N W N W N W N W N W N W N W N W N W", "substrate_atoms": 80, "positions_from_the_learned_potential_A": [[5.35, 0.51, 7.16], [0.87, 8.28, 7.25], [3.27, 0.29, 7.33], [4.7, 2.63, 7.67], [2.88, 2.09, 8.33], [0.09, 6.87, 8.36], [1.1, 0.92, 8.92], [2.49, 8.78, 9.04], [2.05, 3.75, 9.12], [4.57, 5.41, 9.45], [1.66, 6.72, 9.5], [4.66, 8.28, 9.56], [5.42, 3.35, 9.65], [3.74, 1.37, 9.99], [5.42, 0.3, 10.64], [2.77, 5.18, 10.42], [1.65, 8.97, 11.14], [0.11, 6.92, 11.42], [0.69, 2.08, 11.46], [3.75, 3.74, 11.64], [1.1, 4.94, 11.75], [3.41, 6.6, 11.95], [2.81, 1.74, 12.01], [4.37, 9.48, 12.28], [2.71, 8.38, 12.84], [0.0, 3.51, 12.84], [1.03, 7.31, 13.42], [2.61, 5.32, 13.7], [2.01, 0.43, 13.73], [4.39, 2.05, 13.95], [1.68, 3.3, 14.04], [4.71, 4.92, 14.26], [5.31, 0.02, 14.29], [3.73, 7.78, 14.57], [0.0, 6.71, 15.15], [2.71, 1.84, 15.15], [1.68, 5.63, 15.73], [0.1, 3.65, 16.02], [0.7, 8.49, 16.05], [3.73, 0.37, 16.26], [1.03, 1.62, 16.36], [3.41, 3.24, 16.57], [2.81, 8.09, 16.61], [4.39, 6.11, 16.89], [2.71, 5.03, 17.47], [0.0, 0.16, 17.47], [1.03, 3.95, 18.05], [2.61, 1.97, 18.33], [2.01, 6.82, 18.36], [4.39, 8.44, 18.58], [1.68, 9.68, 18.67], [4.71, 1.56, 18.89], [5.31, 6.41, 18.92], [3.73, 4.43, 19.2], [0.0, 3.35, 19.78], [2.71, 8.22, 19.78], [1.63, 2.24, 20.41], [0.12, 0.27, 20.65], [0.71, 5.11, 20.73], [3.8, 6.8, 20.89], [1.07, 8.03, 21.05], [3.4, 9.65, 21.14], [2.85, 4.82, 21.27], [4.34, 2.76, 21.45], [2.73, 1.64, 21.98], [0.03, 6.53, 22.22], [1.1, 0.67, 22.8], [2.62, 8.38, 22.86], [2.07, 3.38, 23.36], [4.35, 5.02, 23.07], [1.88, 6.27, 23.17], [4.67, 7.96, 23.48], [5.32, 2.91, 23.38], [3.89, 0.99, 23.65], [5.25, 9.47, 24.65], [2.88, 5.15, 24.5], [1.92, 8.87, 24.96], [0.45, 1.51, 25.51], [4.14, 3.54, 25.14], [2.52, 1.81, 25.13], [4.66, 2.05, 37.64], [4.66, 3.65, 36.47], [4.66, 2.01, 34.95], [4.66, 3.62, 33.54], [4.65, 2.01, 32.09], [4.66, 3.61, 30.56], [4.67, 1.98, 29.27], [4.45, 3.78, 26.92], [3.3, 9.36, 37.64], [3.3, 1.21, 36.47], [3.3, 9.32, 34.95], [3.3, 1.18, 33.54], [3.3, 9.32, 32.09], [3.31, 1.19, 30.63], [3.3, 9.3, 29.27], [3.24, 1.11, 27.84], [1.95, 2.05, 37.64], [1.95, 3.65, 36.47], [1.95, 2.01, 34.95], [1.95, 3.62, 33.54], [1.95, 2.01, 32.07], [1.96, 3.64, 30.62], [1.88, 2.02, 29.19], [1.92, 3.67, 27.78], [0.59, 9.36, 37.64], [0.6, 1.21, 36.47], [0.59, 9.32, 34.95], [0.59, 1.18, 33.54], [0.59, 9.31, 32.1], [0.59, 1.18, 30.63], [0.58, 9.35, 29.28], [0.51, 1.27, 27.55], [4.66, 6.92, 37.64], [4.66, 8.52, 36.47], [4.66, 6.88, 34.95], [4.66, 8.49, 33.54], [4.66, 6.88, 32.07], [4.66, 8.51, 30.62], [4.68, 6.9, 29.2], [4.75, 8.5, 27.74], [3.3, 4.49, 37.64], [3.3, 6.08, 36.47], [3.3, 4.45, 34.95], [3.3, 6.05, 33.54], [3.31, 4.44, 32.09], [3.31, 6.05, 30.61], [3.31, 4.45, 29.24], [3.35, 6.11, 27.71], [1.95, 6.92, 37.64], [1.95, 8.52, 36.47], [1.95, 6.88, 34.95], [1.95, 8.49, 33.54], [1.95, 6.88, 32.09], [1.94, 8.49, 30.57], [1.96, 6.88, 29.26], [2.1, 8.51, 26.75], [0.59, 4.49, 37.64], [0.6, 6.08, 36.47], [0.59, 4.45, 34.95], [0.59, 6.05, 33.54], [0.59, 4.44, 32.09], [0.61, 6.06, 30.62], [0.61, 4.48, 29.27], [0.65, 6.11, 27.72]], "relaxed_positions_A": [[5.35, 0.51, 7.16], [0.87, 8.28, 7.25], [3.27, 0.29, 7.33], [4.7, 2.63, 7.67], [2.88, 2.09, 8.33], [0.09, 6.87, 8.36], [1.1, 0.92, 8.92], [2.49, 8.78, 9.04], [2.05, 3.75, 9.12], [4.57, 5.41, 9.45], [1.66, 6.72, 9.5], [4.66, 8.28, 9.56], [5.42, 3.35, 9.65], [3.74, 1.37, 9.99], [5.42, 0.3, 10.64], [2.77, 5.18, 10.42], [1.65, 8.97, 11.14], [0.11, 6.92, 11.42], [0.69, 2.08, 11.46], [3.75, 3.74, 11.64], [1.1, 4.94, 11.75], [3.41, 6.6, 11.95], [2.81, 1.74, 12.01], [4.37, 9.48, 12.28], [2.71, 8.38, 12.84], [0.0, 3.51, 12.84], [1.03, 7.31, 13.42], [2.61, 5.32, 13.7], [2.01, 0.43, 13.73], [4.39, 2.05, 13.95], [1.68, 3.3, 14.04], [4.71, 4.92, 14.26], [5.31, 0.02, 14.29], [3.73, 7.78, 14.57], [0.0, 6.71, 15.15], [2.71, 1.84, 15.15], [1.68, 5.63, 15.73], [0.1, 3.65, 16.02], [0.7, 8.49, 16.05], [3.73, 0.37, 16.26], [1.03, 1.62, 16.36], [3.41, 3.24, 16.57], [2.81, 8.09, 16.61], [4.39, 6.11, 16.89], [2.71, 5.03, 17.47], [0.0, 0.16, 17.47], [1.03, 3.95, 18.05], [2.61, 1.97, 18.33], [2.01, 6.82, 18.36], [4.39, 8.44, 18.58], [1.68, 9.68, 18.67], [4.71, 1.56, 18.89], [5.31, 6.41, 18.92], [3.73, 4.43, 19.2], [0.0, 3.35, 19.78], [2.71, 8.22, 19.78], [1.64, 2.26, 20.39], [0.11, 0.28, 20.67], [0.72, 5.11, 20.7], [3.8, 6.79, 20.87], [1.06, 8.03, 21.03], [3.39, 9.66, 21.12], [2.84, 4.81, 21.28], [4.35, 2.74, 21.46], [2.72, 1.65, 21.99], [0.04, 6.52, 22.22], [1.06, 0.69, 22.76], [2.63, 8.38, 22.85], [2.08, 3.37, 23.36], [4.37, 4.99, 23.07], [1.91, 6.26, 23.13], [4.67, 7.95, 23.44], [5.32, 2.87, 23.44], [3.85, 0.95, 23.64], [5.25, 9.46, 24.63], [2.9, 5.12, 24.44], [1.88, 8.91, 24.91], [0.41, 1.54, 25.43], [4.11, 3.53, 25.18], [2.52, 1.76, 25.15], [4.55, 2.01, 37.66], [4.55, 3.6, 36.49], [4.55, 1.97, 34.97], [4.55, 3.57, 33.56], [4.54, 1.98, 32.09], [4.56, 3.57, 30.56], [4.58, 1.91, 29.27], [4.28, 3.8, 26.99], [3.2, 9.31, 37.66], [3.2, 1.17, 36.49], [3.2, 9.28, 34.97], [3.2, 1.14, 33.56], [3.19, 9.28, 32.1], [3.2, 1.14, 30.65], [3.19, 9.24, 29.35], [3.11, 0.94, 27.87], [1.84, 2.01, 37.66], [1.85, 3.6, 36.49], [1.84, 1.97, 34.97], [1.84, 3.57, 33.56], [1.84, 1.98, 32.09], [1.86, 3.6, 30.63], [1.76, 1.97, 29.15], [1.77, 3.64, 27.81], [0.49, 9.31, 37.66], [0.49, 1.17, 36.49], [0.49, 9.28, 34.97], [0.49, 1.14, 33.56], [0.49, 9.27, 32.11], [0.48, 1.13, 30.64], [0.45, 9.26, 29.34], [0.4, 1.34, 27.5], [4.55, 6.88, 37.66], [4.55, 8.47, 36.49], [4.55, 6.84, 34.97], [4.55, 8.44, 33.56], [4.55, 6.83, 32.09], [4.54, 8.47, 30.67], [4.59, 6.87, 29.21], [4.8, 8.46, 27.69], [3.2, 4.44, 37.66], [3.2, 6.04, 36.49], [3.2, 4.4, 34.97], [3.2, 6.01, 33.56], [3.2, 4.39, 32.08], [3.2, 5.99, 30.65], [3.24, 4.42, 29.21], [3.26, 6.09, 27.76], [1.84, 6.88, 37.66], [1.85, 8.47, 36.49], [1.84, 6.84, 34.97], [1.84, 8.44, 33.56], [1.85, 6.84, 32.1], [1.83, 8.44, 30.61], [1.85, 6.81, 29.33], [2.0, 8.49, 26.71], [0.49, 4.44, 37.66], [0.49, 6.04, 36.49], [0.49, 4.4, 34.97], [0.49, 6.01, 33.56], [0.49, 4.39, 32.1], [0.5, 6.0, 30.66], [0.51, 4.44, 29.3], [0.56, 6.15, 27.73]], "largest_force_eV_per_A": 0.062}, "notes_on_the_results": {"warnings": ["YScO₃'s bare levels, and so the dipole, are those of its partly filled plane, and may be far from a real surface's. So may the line-up, where the crystals hardly bond.", "The crystals have begun to react or mix, and the values include that. These atoms have lost at least half of their shortest bonds to their own crystal, and are bonded to the other: 2 W of WN (from N to O)."]}, "run_times": ["structure search with the learned potential PET-MAD and D3 (144 atoms): 330 s on 16 vCPUs (AMD EPYC).", "r²SCAN+rVV10 potentials and edges of a bulk crystal in our DFT code (20 atoms): 13 s on 16 vCPUs (AMD EPYC).", "HSE06 band edges of a bulk crystal in our DFT code (20 atoms): 14 s on 60 vCPUs (AMD EPYC).", "r²SCAN+rVV10 relaxation of a slab in our DFT code, 7 runs (64 to 144 atoms): 46 to 845 s each on 16 vCPUs (AMD EPYC).", "r²SCAN+rVV10 single point of a slab in our DFT code, 7 runs (64 to 144 atoms): 47 to 394 s each on 16 vCPUs (AMD EPYC, Intel Xeon)."]}